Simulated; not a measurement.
{"film": "amorphous In–W–Zn oxide (In:W:Zn = 3:1:2)", "defect": "an oxygen vacancy", "series": "Oxygen vacancies in amorphous In–W–Zn oxide (In:W:Zn = 3:1:2), from site to site", "method": "Plane-wave PAW DFT in our DFT code, at the one k-point (¼, ¼, ¼) and at the film's own fixed lattice. r²SCAN found the structures, with the middle of a smooth cutoff at 330 eV in the searches and then at 540 eV. HSE06, DD-PBE0 and HISS are single points at those structures, at 510 eV. DD-PBE0 has 1/ε∞ = 0.254 of exact exchange, by the film's calculated ε∞, and HISS is a double range-separated hybrid. An even number of electrons was relaxed without spin, and then tested for a lower magnetic state in r²SCAN, but in the hybrids' single points only at saddles with a narrow gap, and where W has about a fifth or more of r²SCAN's highest filled level. \"HSE06, relaxed\" is no single point, but has each structure converged again in HSE06. At each charge DFT relaxed starting structures about the site, and for a full shell that stayed there a learned potential proposed more. The lowest form at the site was taken, which needn't be the lowest in the cell. Where hops were searched, it then settled, step by step, into any lower minimum that it reaches with its electrons kept, either over less than 0.2 eV or, if that minimum is no hop away, by a way no higher than its lowest hop. Values are for the settled form unless they say otherwise. No search was made for single electrons on one or two W ions, which r²SCAN may not hold. A vacancy lies at that O site of the perfect film which is left over when all O are matched to those by the least movement, so it can move while trapped electrons stay on some of the same metals. An ionised one often settles at another site, and its main level then includes that move. Annealing, which wasn't done, would let an ionised one find lower sites and the glass close up further about it, and so raise its levels. Where no other start held two electrons, some moved metals or an O by 1 to 3 Å to make room for them, and how fast such a form arises is unknown. A hop moves an O or H by over 1.5 Å to another site, or changes what an H is bonded to. It keeps any trapped electrons at every minimum and saddle on its way, and in r²SCAN has a barrier back of at least 0.15 eV. Its barrier is r²SCAN's highest saddle over the start, with no zero-point energy or correction for images. Where it has several, those within 0.1 eV of that one were tested too, and some lower ones, as where its prefactor is large. Its rate adds the waiting time over any of them that lengthens the wait by a quarter or more in some method. An untested one may still be the slowest. A rate is along that one way, and counts no time in any minimum but the start. A hop's end may fall further. A single hop may be undone, so these aren't the activation energies of diffusion. Climbing-image nudged elastic bands (NEBs) ran towards the likeliest neighbouring minima. A saddle was sought at each hump, and any that converged was relaxed down both sides, until saddles, or NEBs with no hump, joined the two ends, or a few rounds had run. The lowest hops found are given, with each sort of end in turn. Rates are from harmonic transition-state theory with quantum modes and no thermal expansion, times Skodje and Truhlar's tunnelling factor for a parabolic barrier. A prefactor is one saddle's rate divided by exp(−barrier/kT), so it includes the zero-point energy, which the barrier leaves out. Every method's rate has r²SCAN's prefactor, in which any other mode within 15 cm⁻¹ of zero counts as 15. The modes are the whole cell's, at the lower cutoff. Structures and charges are r²SCAN's. A metal counts as bonded to O and to H within 2.65 and 2.45 Å for In, 2.55 and 2.25 Å for W and 2.5 and 2.25 Å for Zn. A bond to O is broken or made if it passes that by 0.15 Å on both sides. Coordinates are in Å from the O, the vacant site, the H or the middle of two H.", "film's_making": "The film is modelled by 6 cubic and periodic cells of 155 atoms, with no surface and no hydrogen of their own. They're fully oxidised (In at +3, W at +6, Zn at +2), so no cation dopes them, and they have no carriers. A learned potential cooled each from a melt, at 30 K/ps from 1,900 to 700 K, at no pressure. Its cations began mixed at random, and cells so small can't show whether they would separate. r²SCAN relaxed the cells to zero pressure, though a cube keeps a shear stress, mostly of 1 to 2 GPa, and aged them: it put a vacancy (neutral, and +2) or a proton at each O, or a hydride beside each metal atom, relaxed, undid that and relaxed again, and kept forms that were over 0.04 eV lower with no O–O or metal–metal bond. A wider search can still find lower ones. A sputtered or ALD film isn't made so, and its structure may differ.", "known_errors": "A random sample of defects was repeated, across some tens of amorphous oxides of In or Sn with various other cations. At the same structures, 55 r²SCAN barriers differed in VASP by 0.04 eV (root mean square; 5% of their mean). Against the RPA at the same structures, 227 barriers differed by 14% of their mean in r²SCAN, 8% in HSE06, 7% in DD-PBE0 and 18% in HISS (root mean squares). On average r²SCAN's were 7% lower, and HISS's 7% higher. The following tests are of the same methods in amorphous In–Ga–Zn oxides, and not in this film. At 34 sites r²SCAN's search was repeated with twice the effort and another seed. Of their 50 lowest barriers, 37 stayed within 0.05 eV. The rest moved by a median of 24%, and three several-fold, mostly as the defect began in another form. At the full cutoff and with opposite finite differences, 12 hops' r²SCAN prefactors moved by 0.08 of a decade (root mean square; 20%), but the harmonic approximation itself wasn't tested. Converged again in cells eight times as large, in r²SCAN at the lower cutoff, 61 barriers moved by 0.10 eV (root mean square; 12% of their mean), and most where the defect rearranges the film widely. Nine more had saddles whose filled level lay over r²SCAN's conduction edge or within 0.3 eV of it, and at least four of those ionised. Even with their electrons kept at the defect, the nine fell by 25% on average (17% in HSE06 at those structures), and two by over 75%. ", "lab_check": "Nothing that this method gives for defects in this film has been checked against measurements. Against six measured amorphous oxides with Sn or Mg, HSE06's gaps were on average 31% too narrow, and HISS's and DD-PBE0's 12 and 15% off (root mean squares). What follows is of the same method in oxides of In, Ga and Zn alone. We found no measured barrier or rate that is known to be this defect's, so these values are unchecked. Models of films' anneals and transistors' drift that were built on like calculations have missed their tests against measurements.", "cell": {"atoms": "In30 W10 Zn20 O95", "side_Å": 12.61, "film's_density_g/cm³": 6.67}, "site": "cell 3, site 70 (In2W), an O that was chosen at random, apart from its cell's others", "charges": [{"charge": "+2", "start": {"vacant_O_site_in_the_perfect_film,_which_isn't_the_chosen_one": {"its_metals_(and_how_many_O_each_has)": "In at 2.07 Å (6 O), Zn at 2.14 Å (5 O), In at 2.24 Å (6 O), In at 2.30 Å (5 O)", "Bader_charge_e": -1.26, "electron's_potential_energy_over_the_mean_at_O_eV": 0.49}}, "search": "32 relaxations at neighbouring places, 70 NEBs and 61 saddles", "hops": [{"hop": "the vacancy moves", "saddles_on_the_way": 1, "film's_change": {"furthest_move": "O by 2.03 Å", "move_over_0.5_Å": "4 O, 1 Zn and 1 In", "bonds_broken": "2 In–O, 1 W–O and 4 Zn–O", "bonds_made": "5 In–O and 3 Zn–O"}, "saddle": {"its_unstable_mode_moves_most": "O", "moving_O's_metals": "Zn at 2.00 Å (4 O), In at 2.11 Å (5 O), W at 2.17 Å (6 O)", "atoms_within_3.5_Å_of_the_moving_O_xyz": "O 0.00 0.00 0.00; Zn 0.96 -1.09 1.38; In -1.03 1.82 -0.30; W 0.82 -1.11 -1.67; O 2.26 0.05 -1.45; O 1.33 -2.34 -0.15; O -0.41 -0.32 -2.65; In 2.35 1.51 0.28; O 0.87 2.76 -0.66; O 2.31 0.11 1.93; O -1.90 -0.31 2.42; O -0.75 -2.77 -1.62; O -0.06 -2.33 2.42", "imaginary_wavenumber_cm⁻¹": 43}, "end": {"metals_about_the_emptied_site": "WZn"}, "end_over_the_start_eV": {"r²SCAN": -0.45, "HSE06": -0.46, "DD-PBE0": -0.46, "HISS": -0.5, "HSE06, relaxed": -0.41}, "barrier_eV": {"r²SCAN": 0.21, "HSE06": 0.19, "DD-PBE0": 0.19, "HISS": 0.17}, "barrier's_range_across_methods": {"eV": 0.04, "percent_of_their_mean": 23}, "zero-point_change_eV": 0.0, "rates": {"100 °C": {"prefactor_THz": 22.0, "log10_of_the_rate_per_second": {"r²SCAN": 10.5, "HSE06": 10.8, "DD-PBE0": 10.8, "HISS": 11.1}, "range_in_decades": 0.6}, "250 °C": {"prefactor_THz": 24.0, "log10_of_the_rate_per_second": {"r²SCAN": 11.4, "HSE06": 11.6, "DD-PBE0": 11.6, "HISS": 11.8}, "range_in_decades": 0.4}, "400 °C": {"prefactor_THz": 25.0, "log10_of_the_rate_per_second": {"r²SCAN": 11.8, "HSE06": 12.0, "DD-PBE0": 12.0, "HISS": 12.2}, "range_in_decades": 0.3}}, "notes": ["At the saddle, a run in relaxed HSE06 failed."]}, {"hop": "the vacancy moves", "saddles_on_the_way": 3, "at_the_highest": "a rearrangement on the way", "film's_change": {"furthest_move": "O by 1.65 Å", "move_over_0.5_Å": "8 O, 2 In and 2 Zn", "bonds_broken": "4 In–O, 2 W–O and 3 Zn–O", "bonds_made": "4 In–O and 3 Zn–O"}, "saddle": {"its_unstable_mode_moves_most": "O", "moving_O's_metals": "In at 2.12 Å (5 O), In at 2.21 Å (5 O), In at 2.38 Å (6 O)", "atoms_within_3.5_Å_of_the_moving_O_xyz": "O 0.00 0.00 0.00; In -1.76 -0.70 0.94; In -0.06 -0.41 -2.17; In 1.92 -0.76 1.20; O 1.19 1.17 2.04; W 0.18 2.44 0.97; O 0.72 2.56 -0.73; O -1.12 -2.61 0.20; O 2.99 0.84 -0.14; O -2.22 -0.39 -2.32; O -3.07 0.87 0.57; O 1.76 0.59 -2.68; O -1.04 1.85 2.49; O -1.30 -0.70 2.96; O 0.72 -2.39 -2.29", "imaginary_wavenumber_cm⁻¹": 58}, "end": {"metals_about_the_emptied_site": "In3"}, "end_over_the_start_eV": {"r²SCAN": 0.25, "HSE06": 0.32, "DD-PBE0": 0.32, "HISS": 0.47, "HSE06, relaxed": 0.36}, "barrier_eV": {"r²SCAN": 0.52, "HSE06": 0.7, "DD-PBE0": 0.71, "HISS": 0.99, "HSE06, relaxed": 0.73}, "barrier's_range_across_methods": {"eV": 0.47, "percent_of_their_mean": 64}, "zero-point_change_eV": -0.06, "rates": {"100 °C": {"prefactor_THz": 180.0, "log10_of_the_rate_per_second": {"r²SCAN": 7.2, "HSE06": 4.8, "DD-PBE0": 4.7, "HISS": 0.9, "HSE06, relaxed": 4.3}, "range_in_decades": 6.3}, "250 °C": {"prefactor_THz": 150.0, "log10_of_the_rate_per_second": {"r²SCAN": 9.1, "HSE06": 7.4, "DD-PBE0": 7.3, "HISS": 4.7, "HSE06, relaxed": 7.1}, "range_in_decades": 4.5}, "400 °C": {"prefactor_THz": 140.0, "log10_of_the_rate_per_second": {"r²SCAN": 10.2, "HSE06": 8.9, "DD-PBE0": 8.8, "HISS": 6.7, "HSE06, relaxed": 8.6}, "range_in_decades": 3.5}}}, {"hop": "the vacancy moves", "saddles_on_the_way": 3, "film's_change": {"furthest_move": "O by 2.69 Å", "move_over_0.5_Å": "9 O, 2 Zn and 1 In", "bonds_broken": "2 In–O, 2 W–O and 3 Zn–O", "bonds_made": "8 In–O, 1 W–O and 4 Zn–O"}, "saddle": {"its_unstable_mode_moves_most": "O", "moving_O's_metals": "In at 1.97 Å (6 O), In at 2.04 Å (5 O)", "atoms_within_3.5_Å_of_the_moving_O_xyz": "O 0.00 0.00 0.00; In -1.61 1.04 -0.46; In 1.94 0.08 -0.62; O -2.39 -1.28 0.00; O 2.32 -0.04 1.42; O -0.88 -1.75 -2.26; O 1.86 -1.92 -1.39; W -1.36 -2.59 -0.78; In 0.70 0.20 3.07; O -1.19 1.19 -2.69; O -0.58 1.89 2.49; O 2.28 1.78 -1.83; In 0.25 3.25 1.07; O 2.17 2.54 0.90; O -2.99 1.27 1.26", "imaginary_wavenumber_cm⁻¹": 101}, "end": {"metals_about_the_emptied_site": "InW"}, "end_over_the_start_eV": {"r²SCAN": 0.77, "HSE06": 0.84, "DD-PBE0": 0.84, "HISS": 0.87, "HSE06, relaxed": 0.9}, "barrier_eV": {"r²SCAN": 1.54, "HSE06": 1.66, "DD-PBE0": 1.67, "HISS": 1.84, "HSE06, relaxed": 1.71}, "barrier's_range_across_methods": {"eV": 0.3, "percent_of_their_mean": 18}, "zero-point_change_eV": -0.04, "rates": {"100 °C": {"prefactor_THz": 69.0, "log10_of_the_rate_per_second": {"r²SCAN": -7.0, "HSE06": -8.6, "DD-PBE0": -8.7, "HISS": -11.0, "HSE06, relaxed": -9.3}, "range_in_decades": 4.0}, "250 °C": {"prefactor_THz": 66.0, "log10_of_the_rate_per_second": {"r²SCAN": -1.0, "HSE06": -2.2, "DD-PBE0": -2.2, "HISS": -3.9, "HSE06, relaxed": -2.7}, "range_in_decades": 2.9}, "400 °C": {"prefactor_THz": 65.0, "log10_of_the_rate_per_second": {"r²SCAN": 2.3, "HSE06": 1.4, "DD-PBE0": 1.3, "HISS": 0.1, "HSE06, relaxed": 1.0}, "range_in_decades": 2.2}}}], "notes": ["The search also has a saddle that r²SCAN converged from a structure to which HSE06 had carried a higher one."]}, {"charge": "0", "start": {"vacant_O_site_in_the_perfect_film,_which_isn't_the_chosen_one": {"its_metals_(and_how_many_O_each_has)": "Zn at 2.00 Å (4 O), In at 2.03 Å (5 O), In at 2.12 Å (6 O)", "Bader_charge_e": -1.26, "electron's_potential_energy_over_the_mean_at_O_eV": 0.6}, "trapped_electrons": {"of_the_highest_filled_level": "In with 4 O has 33% (and gains 0.89 e), In with 4 O has 6% (and gains 0.17 e), Zn with 4 O has 5% (and gains 0.07 e)", "closest_of_those_metals": "In–Zn at 2.96 Å, against 3.15 in the perfect film"}}, "search": "28 relaxations at neighbouring places, 63 NEBs and 59 saddles", "ionising": "It can give electrons to the conduction band. In r²SCAN the lowest such way found has its top 1.26 eV over the start. That is only an upper bound, and has no rate, since the band lies well over its true edge at this k-point.", "hops": [{"hop": "the vacancy moves", "saddles_on_the_way": 3, "film's_change": {"furthest_move": "O by 2.64 Å", "move_over_0.5_Å": "3 O, 3 In and 1 Zn", "bonds_broken": "5 In–O and 1 Zn–O", "bonds_made": "2 In–O and 3 Zn–O"}, "saddle": {"its_unstable_mode_moves_most": "O", "moving_O's_metals": "Zn at 2.06 Å (4 O), In at 2.08 Å (4 O), In at 2.16 Å (6 O), In at 2.53 Å (5 O)", "atoms_within_3.5_Å_of_the_moving_O_xyz": "O 0.00 0.00 0.00; Zn -0.08 1.39 -1.52; In 1.31 0.31 1.59; In -0.54 -2.08 -0.23; In -1.86 1.53 0.76; O -2.35 -1.34 -1.17; O -0.14 -1.86 -2.39; O -1.84 -1.84 1.56; O 0.58 -1.21 2.79; O -1.22 0.70 2.81; O -1.50 0.68 -2.69; O 0.60 3.09 -0.80; O 3.02 1.40 -0.52; O 1.41 1.27 -2.79", "imaginary_wavenumber_cm⁻¹": 131}, "end": {"trapped_electrons": {"of_the_highest_filled_level": "In with 5 O has 24% (and gains 0.70 e), In with 4 O has 12% (and gains 0.36 e)", "closest_of_those_metals": "In–In at 2.83 Å, against 3.36 in the perfect film"}, "metals_about_the_emptied_site": "In3"}, "end_over_the_start_eV": {"r²SCAN": 0.21, "HSE06": 0.18, "DD-PBE0": 0.19, "HISS": 0.22, "HSE06, relaxed": 0.18}, "barrier_eV": {"r²SCAN": 0.87, "HSE06": 1.13, "DD-PBE0": 1.21, "HISS": 1.71, "HSE06, relaxed": 1.15}, "barrier's_range_across_methods": {"eV": 0.83, "percent_of_their_mean": 69}, "zero-point_change_eV": -0.1, "rates": {"100 °C": {"prefactor_THz": 130.0, "log10_of_the_rate_per_second": {"DD-PBE0": -2.3, "HISS": -8.9}, "range_in_decades": 6.7}, "250 °C": {"prefactor_THz": 86.0, "log10_of_the_rate_per_second": {"DD-PBE0": 2.2, "HISS": -2.5}, "range_in_decades": 4.7}, "400 °C": {"prefactor_THz": 71.0, "log10_of_the_rate_per_second": {"DD-PBE0": 4.8, "HISS": 1.1}, "range_in_decades": 3.7}}, "notes": ["At the saddle, in r²SCAN, HSE06 and relaxed HSE06, the highest filled level lies over the conduction edge or within 0.3 eV of it, so in a larger cell the band may take its electrons."]}], "notes": ["The search went on past any minimum in which its electrons stayed on the same two metals, or in the same lone pair of a Sn, Sb or Ge, and counted that as its own site."]}], "note_on_the_runs": "A run of rough relaxations has up to four, with the time of all and the steps of the longest.", "run_times": ["rough r²SCAN relaxations of a search, in our DFT code, 22 runs (154 atoms): 106 to 2,979 s each on 4 vCPUs (AMD EPYC, Intel Xeon).", "rough r²SCAN bands, with their saddles and descents, in our DFT code, 133 runs (154 atoms): 132 to 6,365 s each on 4 vCPUs (AMD EPYC, Intel Xeon).", "r²SCAN saddle search and single point, in our DFT code, 6 runs (154 atoms): 241 to 1,013 s each on 8 vCPUs (AMD EPYC, Intel Xeon).", "HSE06 saddle search and single point, in our DFT code, 4 runs (154 atoms): 29 to 94 s each on one H100.", "a rough r²SCAN saddle and its descents, in our DFT code (154 atoms): 523 s on 4 vCPUs (AMD EPYC).", "single points in HSE06, DD-PBE0, HISS, with the search for lower states, in our DFT code, 8 runs (154 atoms): 41 to 151 s each on one H100.", "r²SCAN relaxation and single point, in our DFT code, 4 runs (154 atoms): 182 to 611 s each on 8 vCPUs (AMD EPYC, Intel Xeon).", "HSE06 relaxation and single point, in our DFT code, 4 runs (154 atoms): 23 to 30 s each on one H100.", "the whole cell's rough r²SCAN force constants, by finite differences, in our DFT code, 8 runs (154 atoms): 143 to 212 s each on one H100.", "single points in r²SCAN, HSE06, DD-PBE0, HISS, with the search for lower states, in our DFT code, 3 runs (154 atoms): 45 to 50 s each on one H100."]}